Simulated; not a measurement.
{"formula": "LaZn2AlGe", "space_group": "P4/nmm", "property": "plasma frequency and Fermi velocity", "method": {"name": "r²SCAN", "program": "The DFT code and BoltzTraP2 26.3.1", "known_error": "In our tests on 28 metals, its plasma frequencies missed the measured ones by 13% in the median and were mostly too high, most of all in the magnets Fe and FeSn, at 1.7 and 2.6 times the measured."}, "notes": ["BoltzTraP2 interpolated the bands from 1672 irreducible k-points. The sums over the Fermi surface are at 300 K, without spin–orbit coupling. The plasma frequency is Drude's, unscreened. All electrons are taken to have one mean free path λ, which isn't calculated. Correlations that make electrons heavier are left out."], "values": {"plasma_frequency_eV": 3.2, "rms_fermi_velocity_1e5_m_per_s": 6.01, "resistivity_times_mean_free_path_1e-16_ohm_m2": 31.6, "lowest_plasma_frequency_eV": 2.68, "highest_plasma_frequency_eV": 3.43, "resistivity_times_mean_free_path_along_best_axis_1e-16_ohm_m2": 29.6, "resistivity_times_mean_free_path_along_worst_axis_1e-16_ohm_m2": 36.7}, "structure": {"origin_choice": 2, "cell": {"a": 4.278, "c": 10.698}, "sites": [["La", "2c", 0.25, 0.25, 0.2474], ["Zn", "2a", 0.75, 0.25, 0], ["Zn", "2c", 0.25, 0.25, 0.6331], ["Al", "2b", 0.75, 0.25, 0.5], ["Ge", "2c", 0.25, 0.25, 0.8649]], "relaxed_in": "r²SCAN", "starting_structure": "a guess, made by putting other elements into another crystal's structure, and relaxing or resizing it with learned potentials"}, "ground_state": {"method": "r²SCAN", "program": "dft", "energy_above_hull_meV_per_atom": 0, "magnetic_order": "none"}, "notes_on_the_results": {"notes": ["The plasma frequency is 3.43 eV in the ab plane and 2.68 along c, with a root mean square of 3.20. On their own k-mesh, these sums have 0.21 states per eV and atom at the Fermi level.", "The resistivity times λ is 29.6 × 10⁻¹⁶ Ω m² in the ab plane and 36.7 along c, with a harmonic mean of 31.6."]}, "run_times": {"this_property": ["r²SCAN single point with band energies (10 atoms, 256 k-points, bands at 50 k-points): 17 s on 4 vCPUs (AMD EPYC).", "r²SCAN single point with band energies, 8 runs (10 atoms, 256 k-points): from 11 s (bands at 112 k-points) to 61 s (bands at 1,672 k-points) on 16 vCPUs (AMD EPYC), summing to 2.9 min.", "BoltzTraP2, band interpolation and Boltzmann transport, 5 runs (10 atoms, 4 bands): from 4 s (50 irreducible k-points) to 22 s (1,672 irreducible k-points) on 4 vCPUs (AMD EPYC), summing to 42 s.", "Together these used 50 vCPU-minutes."]}}